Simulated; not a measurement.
{"series": "Local modes of O_i in α-quartz SiO₂, by charge", "what_changes": "the charge", "about": "These values are gathered from the members' own records, and the series may have further members that aren't given here. A pair of members is compared in the methods that have both. The methods disagree on it if two put it in opposite orders, each by more than any stated margin, and it's otherwise too close to tell if one is within that margin. Signs are counted likewise. A percentage is null where the mean size is within the margin. Agreement between methods doesn't show that they're right.", "quantities": [{"quantity": "the harmonic wavenumber of the highest local vibrational mode of the defect's light atoms and their neighbours, in cm⁻¹", "methods_and_checks": ["Plane-wave PAW DFT in VASP, by finite displacements, in cells of 64 to 224 sites. Each method relaxes the defect itself, on one fixed lattice. A mode counts as local only outside the host's phonon bands, so a defect with none may still vibrate faster than one whose mode lies in a gap between them. Another method's value is for the mode that is highest in r²SCAN, though it may not be that method's own highest. It's r²SCAN's value times their ratio, which may be from a smaller cell or fewer k-points. A small v is a vacancy. For modes of heavier atoms, r²SCAN passed a check against 45 measured lines in semiconductors, with none in an oxide. It found no mode for one. Its harmonic values of the rest were 2.0% off on average and 9% at worst, and its changes between defects in one host were 8% off, with the right sign in 269 of the 270 that were over 3%. HSE06 was about 2% off, and PBEsol and RPBE 3 to 4% too low."], "members": [{"member": "-2", "note": "In r²SCAN it lies in the gap between the host's phonon bands, from 861 to 1062 cm⁻¹, but so near them that the longest longitudinal optical waves, which the cell lacks, may reach it. The light atom with the largest share is O (47%), which is nearest to Si at 1.67 Å and Si at 1.75 Å.", "r²SCAN": 897.0, "HSE06": 908.0, "PBEsol": 866.0, "RPBE": 861.0}, {"member": "-1", "note": "In r²SCAN no such mode was found."}, {"member": "0", "note": "In r²SCAN it lies in the gap between the host's phonon bands, from 861 to 1062 cm⁻¹. The light atom with the largest share is O (31%), which is nearest to O at 1.48 Å and Si at 1.65 Å.", "r²SCAN": 1007.0, "HSE06": 1076.0, "PBEsol": 983.0, "RPBE": 953.0}, {"member": "+1", "note": "In r²SCAN no such mode was found."}], "agreement": {"margin": 10.0, "all methods": {"on_each_member's_sign": {"agree": 2, "disagree": 0}, "on_each_pair's_order": {"agree": 1, "disagree": 0}}, "HSE06 against r²SCAN": {"on_each_member's_sign": {"agree": 2, "disagree": 0}, "on_each_pair's_order": {"agree": 1, "disagree": 0}, "mean_difference": 40.0, "mean_absolute_difference_as_percent_of_the_mean_size": 4.2, "mean_absolute_difference_in_changes_between_members_as_percent_of_their_mean_size": 52.7}, "PBEsol against r²SCAN": {"on_each_member's_sign": {"agree": 2, "disagree": 0}, "on_each_pair's_order": {"agree": 1, "disagree": 0}, "mean_difference": -27.5, "mean_absolute_difference_as_percent_of_the_mean_size": 2.9, "mean_absolute_difference_in_changes_between_members_as_percent_of_their_mean_size": 6.4}, "RPBE against r²SCAN": {"on_each_member's_sign": {"agree": 2, "disagree": 0}, "on_each_pair's_order": {"agree": 1, "disagree": 0}, "mean_difference": -45.0, "mean_absolute_difference_as_percent_of_the_mean_size": 4.7, "mean_absolute_difference_in_changes_between_members_as_percent_of_their_mean_size": 16.4}}}]}